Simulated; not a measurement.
{"formula": "YTi2Al20", "space_group": "Fd-3m", "property": "core-level binding energy in X-ray photoemission", "of": {"line": "Y 3d5/2"}, "method": {"name": "HSE06 without the valence electrons' spin–orbit coupling, with a core electron lifted to the Fermi level on one atom in a supercell of 46 atoms, and the valence electrons relaxed (ΔSCF)", "program": "dft", "known_error": "In our tests without moments, this calculation in HSE06 put 15 measured lines of elements past Ti too low by 0.4 to 2.8 eV, so only differences between one element's crystals should be set against measurements."}, "notes": ["The energies are the calculation's own, with no measured line to set their scale. In the supercell, the DFT code's search for a lower state of the electrons was off. Satellites, vibrations and surfaces are left out."], "structure": {"origin_choice": 2, "cell": {"a": 14.566}, "sites": [["Y", "8a", 0.125, 0.125, 0.125], ["Ti", "16d", 0.5, 0.5, 0.5], ["Al", "16c", 0, 0, 0], ["Al", "48f", 0.4864, 0.125, 0.125], ["Al", "96g", 0.0595, 0.0595, 0.3249]], "relaxed_in": "r²SCAN", "starting_structure": "a guess, made by putting other elements into another crystal's structure, and relaxing or resizing it with learned potentials"}, "values": {"binding_energy_from_the_fermi_level_eV": 155.53, "counted_from": "the Fermi level"}, "ground_state": {"method": "r²SCAN", "program": "dft", "energy_above_hull_meV_per_atom": 2, "magnetic_order": "none"}, "notes_on_the_results": {"notes": ["The same calculation in plain r²SCAN gives 156.72 eV. Part of that difference is the core's own, and alike in all of the element's crystals."]}, "run_times": {"this_property": ["HSE06 single point (46 atoms, 3×3×3 k-mesh): 35 s on 16 vCPUs (AMD EPYC).", "HSE06 ΔSCF core-level binding energy from a ground state and a spin-polarised core-hole run (46 atoms, 3×3×3 k-mesh): 7.2 min on 16 vCPUs (AMD EPYC).", "r²SCAN single point (46 atoms, 3×3×3 k-mesh): 13 s on 4 vCPUs (AMD EPYC).", "r²SCAN ΔSCF core-level binding energy from a ground state and a spin-polarised core-hole run (46 atoms, 3×3×3 k-mesh): 33 s on 16 vCPUs (AMD EPYC).", "Together these used 2.2 vCPU-hours."]}}